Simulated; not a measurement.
{"material": "amorphous Si₃₇Al₃₆Sc₂₇ oxynitride with 25% N", "family": "silicate, aluminate and oxynitride glasses", "design": {"Al": 36, "Mg": 0, "Sr": 0, "La": 0, "Y": 0, "Sc": 27, "Ta": 0, "Ti": 0, "nitrogen": 25}, "nominal_atomic_percent": {"Si": 14.81, "Al": 14.41, "Sc": 10.81, "O": 44.97, "N": 14.99}, "method": "One small cell of this glass, which a learned potential quenched from the melt. r²SCAN in the DFT code relaxed the atoms without spin, in a cell whose volume the potential had set, and HSE06 was run on the result. A gap lies between a cell's highest filled and lowest empty levels at Γ, so tail and defect states count. The formation energy is from the elements' crystals and O₂ and N₂ molecules, with no correction. The quench is many orders of magnitude faster than any real melt's, and the glass has no hydrogen or pores, so a deposited film may be denser or lighter. This composition may crystallise, unmix or lose nitrogen when it is really melted.", "check_against_measurements": "None of these values has been checked against measurements.", "atoms_in_the_cell": {"Al": 11, "N": 12, "O": 36, "Sc": 9, "Si": 12}, "shows_crystalline_order": false, "formation_energy_ev_per_atom": -2.7, "r2scan_gap_ev": 2.996, "hse06_gap_ev": 4.172, "relaxation": {"converged": true, "steps": 7, "energy_change_ev": -0.154, "largest_force_left_ev_per_angstrom": 0.045}, "structure_from_the_learned_potential": {"cubic_cell_side_angstrom": 9.895, "positions_angstrom": {"Al": [[9.358, 4.983, 6.16], [4.759, 3.129, 1.966], [2.832, 2.721, 4.733], [0.949, 9.834, 1.382], [5.178, 9.0, 8.055], [6.013, 1.356, 9.835], [7.031, 1.174, 2.981], [9.148, 4.853, 8.943], [2.343, 1.879, 0.217], [5.749, 4.488, 9.464], [2.784, 8.894, 3.834]], "N": [[6.368, 9.359, 3.908], [5.237, 9.548, 9.809], [7.815, 0.932, 9.512], [5.651, 7.252, 7.793], [4.069, 8.736, 2.451], [2.457, 2.588, 8.443], [4.085, 4.936, 8.555], [8.241, 8.107, 8.497], [2.887, 6.795, 6.724], [0.562, 1.64, 0.832], [5.436, 2.756, 8.868], [0.326, 4.272, 7.596]], "O": [[1.454, 2.178, 6.0], [5.923, 1.769, 1.729], [5.701, 4.588, 1.351], [3.29, 0.741, 4.488], [0.549, 5.94, 5.13], [5.525, 6.697, 3.637], [4.166, 2.605, 6.367], [8.705, 3.556, 5.439], [8.342, 2.548, 2.997], [5.211, 5.256, 6.221], [8.563, 7.5, 3.61], [2.596, 0.112, 0.606], [2.765, 4.581, 5.096], [8.349, 9.874, 2.493], [2.498, 7.011, 3.996], [8.922, 3.509, 0.139], [6.57, 7.676, 1.657], [1.067, 8.499, 7.974], [9.758, 1.668, 8.049], [3.633, 9.34, 7.279], [6.64, 1.953, 4.638], [3.292, 2.985, 1.103], [4.265, 3.19, 3.64], [1.53, 5.299, 1.751], [9.016, 5.191, 2.501], [0.275, 6.286, 9.352], [9.866, 8.604, 0.562], [7.335, 5.445, 9.019], [8.831, 9.785, 5.196], [1.736, 8.959, 5.501], [3.235, 7.503, 0.136], [1.219, 9.29, 3.012], [1.381, 2.47, 3.554], [8.163, 6.126, 6.721], [6.252, 0.14, 7.049], [6.724, 4.478, 3.947]], "Sc": [[0.465, 6.568, 3.058], [4.786, 4.994, 4.408], [8.195, 0.179, 7.39], [5.072, 0.903, 5.502], [7.687, 8.981, 0.594], [0.265, 3.447, 2.188], [7.151, 5.815, 2.485], [0.828, 0.798, 4.613], [2.424, 5.711, 0.058]], "Si": [[3.862, 8.896, 0.765], [9.875, 7.847, 8.988], [7.275, 6.76, 7.898], [2.18, 6.067, 5.314], [4.439, 6.113, 7.329], [5.565, 8.166, 2.936], [1.067, 2.764, 7.473], [8.075, 8.996, 3.936], [2.344, 8.444, 6.912], [4.029, 3.151, 7.957], [9.176, 1.925, 9.646], [7.641, 3.227, 4.325]]}}, "structure_relaxed_by_dft": {"cubic_cell_side_angstrom": 9.895, "positions_angstrom": {"Al": [[9.339, 4.985, 6.131], [4.739, 3.124, 1.972], [2.815, 2.765, 4.703], [0.95, 9.844, 1.38], [5.18, 9.003, 8.058], [6.0, 1.341, 9.844], [7.01, 1.161, 2.985], [9.145, 4.851, 8.923], [2.351, 1.896, 0.218], [5.746, 4.469, 9.466], [2.775, 8.915, 3.826]], "N": [[6.377, 9.339, 3.94], [5.26, 9.515, 9.821], [7.807, 0.922, 9.503], [5.641, 7.257, 7.802], [4.078, 8.749, 2.469], [2.44, 2.599, 8.446], [4.089, 4.935, 8.559], [8.249, 8.099, 8.483], [2.93, 6.816, 6.679], [0.562, 1.643, 0.82], [5.402, 2.744, 8.899], [0.3, 4.272, 7.562]], "O": [[1.454, 2.207, 5.99], [5.899, 1.754, 1.731], [5.698, 4.579, 1.349], [3.312, 0.745, 4.501], [0.563, 5.916, 5.11], [5.511, 6.699, 3.659], [4.155, 2.633, 6.385], [8.729, 3.548, 5.392], [8.339, 2.517, 2.973], [5.26, 5.236, 6.259], [8.585, 7.49, 3.607], [2.612, 0.114, 0.605], [2.802, 4.617, 5.072], [8.318, 9.849, 2.473], [2.465, 7.041, 3.974], [8.914, 3.498, 0.104], [6.565, 7.69, 1.681], [1.101, 8.475, 7.999], [9.746, 1.666, 8.034], [3.631, 9.36, 7.315], [6.642, 1.972, 4.621], [3.257, 3.031, 1.117], [4.276, 3.184, 3.654], [1.521, 5.24, 1.766], [9.004, 5.159, 2.517], [0.285, 6.27, 9.361], [9.872, 8.605, 0.55], [7.337, 5.443, 8.99], [8.838, 9.805, 5.177], [1.741, 8.978, 5.52], [3.24, 7.481, 0.181], [1.218, 9.345, 3.02], [1.373, 2.483, 3.549], [8.142, 6.133, 6.681], [6.256, 0.148, 7.054], [6.745, 4.482, 3.931]], "Sc": [[0.447, 6.528, 3.059], [4.833, 4.983, 4.448], [8.164, 0.17, 7.392], [5.05, 0.996, 5.524], [7.656, 8.96, 0.584], [0.286, 3.439, 2.167], [7.129, 5.819, 2.497], [0.821, 0.813, 4.647], [2.476, 5.667, 0.116]], "Si": [[3.872, 8.892, 0.79], [9.891, 7.826, 8.99], [7.259, 6.76, 7.869], [2.19, 6.089, 5.288], [4.444, 6.104, 7.329], [5.566, 8.169, 2.965], [1.058, 2.765, 7.466], [8.081, 8.983, 3.932], [2.361, 8.45, 6.917], [4.016, 3.16, 7.981], [9.176, 1.914, 9.63], [7.661, 3.218, 4.289]]}}, "run_times": ["a learned potential's quench at 7 K/ps in LAMMPS, 4 melts to a run, 4 runs (397 to 402 atoms): 4,383 to 4,477 s each on 4 vCPUs (AMD EPYC).", "a learned potential's quench of 6 small cells in LAMMPS (80 atoms): 299 s on 4 vCPUs (AMD EPYC).", "r²SCAN relaxation, 6 runs (80 atoms): 32 to 200 s each on 16 vCPUs (AMD EPYC).", "r²SCAN single point, 6 runs (80 atoms): 7 to 13 s each on 16 vCPUs (AMD EPYC).", "HSE06 single point, 6 runs (80 atoms): 13 to 39 s each on 16 vCPUs (AMD EPYC)."]}